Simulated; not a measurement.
{"material": "amorphous Ge₃₁Si₇S₆₂", "family": "chalcogenide glasses", "design": {"Ge": 31, "As": 0, "Sb": 0, "Si": 7, "Ga": 0, "chalcogens": {"S": 100}}, "nominal_atomic_percent": {"Ge": 31, "Si": 7, "S": 62.0}, "method": "One small cell of this glass, which a learned potential quenched from the melt. r²SCAN-D3 in the DFT code relaxed the atoms without spin, in a cell whose volume the potential had set, and HSE06 was run on the result. A gap lies between a cell's highest filled and lowest empty levels at Γ. The gap without tail states leaves about four orbitals per hundred atoms out of each band. The formation energy is from the elements' crystals, with no correction. The quench is many orders of magnitude faster than any real melt's, and the glass has no hydrogen or pores, so a deposited film may be denser or lighter. This composition may crystallise or unmix when it is really melted. In tests r²SCAN-D3 lowered the potential's resting cells by 20 to 75 meV/atom, so the potential's structures are approximate.", "check_against_measurements": "None of these values has been checked against measurements.", "atoms_in_the_cell": {"Ge": 25, "S": 50, "Si": 6}, "shows_crystalline_order": false, "formation_energy_ev_per_atom": -0.349, "r2scan_gap_ev": 0.885, "r2scan_gap_without_tail_states_ev": 2.495, "hse06_gap_ev": 1.27, "hse06_gap_without_tail_states_ev": 3.125, "relaxation": {"converged": true, "steps": 14, "energy_change_ev": -1.4, "largest_force_left_ev_per_angstrom": 0.037}, "structure_from_the_learned_potential": {"cubic_cell_side_angstrom": 13.01, "positions_angstrom": {"Ge": [[12.927, 5.612, 5.26], [1.967, 0.805, 3.702], [3.294, 8.27, 9.186], [2.938, 4.337, 3.307], [11.535, 8.864, 2.466], [9.373, 11.191, 5.755], [1.445, 4.885, 9.371], [4.619, 6.861, 3.184], [8.653, 9.165, 4.325], [2.457, 10.374, 7.24], [7.684, 1.473, 7.229], [4.522, 0.363, 7.002], [1.776, 8.55, 4.348], [7.862, 11.47, 12.6], [11.029, 1.384, 6.537], [12.947, 4.241, 7.478], [1.15, 12.731, 0.713], [5.296, 2.629, 4.521], [12.526, 5.249, 11.012], [9.517, 4.21, 1.29], [7.584, 12.865, 5.441], [5.951, 8.515, 11.886], [5.914, 9.127, 1.313], [9.091, 8.453, 7.494], [12.741, 2.934, 0.655]], "S": [[0.628, 8.103, 2.458], [6.624, 7.169, 2.276], [2.497, 2.914, 9.798], [12.367, 2.167, 11.566], [1.748, 3.725, 0.137], [3.715, 2.266, 6.194], [4.355, 9.195, 7.429], [11.055, 4.595, 8.9], [9.644, 1.381, 8.286], [11.35, 11.086, 2.588], [8.845, 7.227, 9.331], [10.726, 8.737, 0.377], [3.342, 6.055, 8.991], [4.583, 5.124, 4.706], [5.999, 0.944, 8.605], [3.887, 9.128, 11.163], [12.78, 1.095, 1.932], [7.704, 10.553, 1.613], [6.516, 0.306, 12.426], [11.199, 7.733, 7.085], [2.475, 11.999, 2.303], [1.799, 6.86, 5.768], [2.462, 0.513, 12.069], [0.139, 11.099, 12.589], [12.172, 7.439, 10.404], [0.95, 3.833, 4.061], [10.303, 7.646, 3.801], [8.381, 4.593, 3.192], [6.221, 3.652, 0.524], [7.413, 10.004, 10.958], [10.829, 2.834, 4.817], [1.215, 10.464, 5.367], [9.051, 10.626, 7.926], [8.071, 1.07, 3.583], [1.317, 9.229, 8.793], [5.983, 6.334, 11.13], [11.679, 4.645, 1.577], [7.83, 3.314, 10.787], [9.38, 2.074, 0.616], [3.665, 2.291, 2.636], [2.721, 12.473, 7.974], [8.944, 5.876, 12.887], [11.317, 12.372, 5.652], [10.006, 12.102, 12.309], [7.678, 3.514, 6.235], [7.586, 7.951, 5.97], [3.953, 8.891, 3.836], [0.027, 1.988, 7.293], [5.455, 12.098, 5.398], [3.18, 5.926, 1.77]], "Si": [[11.214, 10.798, 0.462], [7.223, 4.916, 12.101], [10.871, 6.731, 8.928], [7.505, 2.203, 12.591], [8.745, 2.924, 4.453], [1.51, 2.32, 11.545]]}}, "structure_relaxed_by_dft": {"cubic_cell_side_angstrom": 13.01, "positions_angstrom": {"Ge": [[12.811, 5.938, 5.315], [1.614, 1.069, 3.709], [3.101, 8.358, 9.503], [2.759, 4.54, 3.203], [12.087, 8.772, 2.609], [9.408, 11.064, 5.713], [1.446, 4.886, 9.497], [4.82, 6.739, 3.329], [9.017, 8.828, 4.14], [2.663, 10.489, 7.55], [7.7, 1.413, 7.106], [4.573, 0.383, 6.899], [2.084, 8.703, 4.606], [7.867, 11.228, 12.576], [11.005, 1.394, 6.556], [12.878, 4.421, 7.491], [1.245, 12.733, 0.713], [5.115, 2.532, 4.178], [12.263, 5.169, 10.951], [9.353, 4.038, 1.113], [7.666, 12.754, 5.328], [5.804, 8.382, 12.152], [5.564, 9.258, 1.541], [9.023, 8.537, 7.536], [12.644, 2.908, 0.384]], "S": [[1.275, 8.525, 2.541], [6.718, 7.332, 2.452], [2.589, 2.909, 9.714], [12.458, 1.957, 11.368], [1.572, 3.897, 12.915], [3.573, 2.085, 5.895], [4.452, 9.213, 7.913], [10.986, 4.827, 8.775], [9.583, 1.502, 8.27], [11.468, 10.953, 2.665], [8.816, 7.3, 9.377], [11.267, 8.464, 0.559], [3.156, 6.174, 8.923], [4.409, 4.981, 4.749], [6.018, 1.039, 8.465], [3.616, 8.85, 11.581], [12.787, 1.136, 1.765], [7.483, 10.615, 1.631], [6.722, 0.115, 11.861], [11.251, 8.159, 7.279], [2.399, 12.18, 2.479], [1.515, 7.145, 6.071], [2.637, 0.596, 12.182], [0.237, 11.125, 12.569], [12.235, 7.465, 10.529], [0.689, 4.35, 3.875], [11.156, 7.316, 4.018], [8.322, 4.456, 3.054], [6.089, 3.384, 0.354], [7.178, 9.831, 10.994], [10.694, 2.88, 4.899], [1.804, 10.724, 5.495], [8.74, 10.69, 7.865], [8.1, 0.94, 3.465], [1.272, 9.547, 8.994], [5.768, 6.273, 11.134], [11.512, 4.501, 1.394], [7.612, 3.314, 10.56], [9.295, 1.959, 0.354], [3.196, 2.48, 2.482], [2.926, 12.595, 8.168], [8.729, 5.718, 12.821], [11.329, 12.344, 5.79], [10.063, 11.708, 12.299], [7.407, 3.379, 6.013], [7.909, 7.745, 5.806], [4.286, 8.583, 4.451], [12.965, 2.159, 7.3], [5.505, 12.085, 5.321], [3.424, 6.046, 1.722]], "Si": [[11.396, 10.606, 0.542], [6.985, 4.797, 11.987], [10.888, 7.02, 9.002], [7.422, 2.062, 12.298], [8.645, 2.804, 4.351], [1.598, 2.293, 11.457]]}}, "run_times": ["a learned potential's quench at 0.5 K/ps in LAMMPS, 4 melts to a run, 4 runs (400 atoms): 4,665 to 4,936 s each on 4 vCPUs (AMD EPYC, Intel Xeon).", "a learned potential's quench of 6 small cells in LAMMPS (81 atoms): 266 s on 4 vCPUs (Intel Xeon).", "r²SCAN-D3 relaxation, 6 runs (80 to 81 atoms): 86 to 373 s each on 16 vCPUs (AMD EPYC, Intel Xeon).", "r²SCAN-D3 single point, 6 runs (80 to 81 atoms): 7 to 14 s each on 16 vCPUs (AMD EPYC).", "HSE06 single point, 6 runs (80 to 81 atoms): 17 to 62 s each on 16 vCPUs (AMD EPYC, Intel Xeon)."]}